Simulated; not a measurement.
{"series": "Diffusion of Mg along grain boundaries of Ru (hcp)", "what_changes": "the boundary", "about": "These values are gathered from the members' own records, and the series may have further members that aren't given here. A pair of members is compared in the methods that have both. The methods disagree on it if two put it in opposite orders, each by more than any stated margin, and it's otherwise too close to tell if one is within that margin. Signs are counted likewise. A percentage is null where the mean size is within the margin. Agreement between methods doesn't show that they're right.", "quantities": [{"quantity": "activation energy in the easiest direction, in eV", "methods_and_checks": ["r²SCAN forms and saddles in the DFT code, from a learned potential's search, with the other methods as single points on those structures, scaled to their own lattices. They're at 0 K, with one defect in a small periodic cell. Each activation energy counts from the lowest state in its own cell, so a boundary that binds the mover can have a higher one than the crystal and still carry more. H, B, C, N and O were made to travel only as interstitials. This sort missed its lab check, of activation energies in metals. Differences between guests in one metal were off by 0.41 eV, or 148% of their measured size. Differences between metals' self-diffusion were off by 0.50 eV, or 54% of their measured size. Most guests' measurements are of the triple product, which includes segregation, and were compared with the route's top over the guest in the perfect crystal. The median of three of our higher-energy boundaries stood for a polycrystal. Each was taken in its easiest direction, though a real polycrystal needs the harder ones too."], "members": [{"member": "Σ13 (31-40)[0001] symmetric tilt boundary", "r²SCAN": 3.11, "PBEsol": 3.31, "RPBE": 2.96}, {"member": "(10-11)[1-210] symmetric tilt boundary", "r²SCAN": 3.57, "PBEsol": 3.77, "RPBE": 3.33}, {"member": "(11-22)[1-100] symmetric tilt boundary", "r²SCAN": 3.64, "PBEsol": 3.85, "RPBE": 3.39}, {"member": "(10-13)[1-210] symmetric tilt boundary", "r²SCAN": 3.17, "PBEsol": 3.37, "RPBE": 2.99}, {"member": "(10-12)[1-210] symmetric tilt boundary", "r²SCAN": 3.71, "PBEsol": 3.9, "RPBE": 3.52}, {"member": "(11-21)[1-100] symmetric tilt boundary", "r²SCAN": 3.24, "PBEsol": 3.43, "RPBE": 3.01}, {"member": "(20-21)[1-210] symmetric tilt boundary", "r²SCAN": 3.5, "PBEsol": 3.63, "RPBE": 3.28}, {"member": "Σ7 (0001) twist boundary", "r²SCAN": 3.45, "PBEsol": 3.74, "RPBE": 3.25}, {"member": "Σ7 (21-30)[0001] symmetric tilt boundary", "note": "For Mg as an interstitial, or on a site beside an interstitial Ru atom, at the boundary: in this narrow cell it can travel through its periodic image, by a closed row of displaced atoms or by leaving a part of itself behind, which is no lone defect's route. Such forms, and the hops whose proposed paths do so, were set aside. ", "r²SCAN": 3.65, "PBEsol": 3.79, "RPBE": 3.46}, {"member": "(11-23)[1-100] symmetric tilt boundary", "note": "For Mg as an interstitial, or on a site beside an interstitial Ru atom, at the boundary: its highest hop along [1-100] moves 5 atoms at once, by 9.3 Å in all, in a cell only 9.2 Å wide, so its barrier may depend on that width.", "r²SCAN": 3.01, "PBEsol": 3.07, "RPBE": 2.87}, {"member": "(21-31) twin boundary", "note": "For Mg as an interstitial, or on a site beside an interstitial Ru atom, at the boundary: in this narrow cell it can travel through its periodic image, by a closed row of displaced atoms or by leaving a part of itself behind, which is no lone defect's route. Such forms, and the hops whose proposed paths do so, were set aside. ", "r²SCAN": 3.11, "PBEsol": 3.22, "RPBE": 2.91}, {"member": "(11-24)[1-100] symmetric tilt boundary", "note": "For Mg in place of Ru, with one Ru vacancy, at the boundary: its highest hop along [1-100] moves 3 atoms at once, by 6.4 Å in all, in a cell only 8.3 Å wide, so its barrier may depend on that width.", "r²SCAN": 3.17, "PBEsol": 3.2, "RPBE": 2.9}], "agreement": {"margin": 0.05, "all methods": {"on_each_member's_sign": {"agree": 12, "disagree": 0}, "on_each_pair's_order": {"agree": 50, "disagree": 2, "too_close_to_tell": 14}}, "PBEsol against r²SCAN": {"on_each_member's_sign": {"agree": 12, "disagree": 0}, "on_each_pair's_order": {"agree": 56, "too_close_to_tell": 9}, "mean_difference": 0.163, "mean_absolute_difference_as_percent_of_the_mean_size": 4.8, "mean_absolute_difference_in_changes_between_members_as_percent_of_their_mean_size": 27.6}, "RPBE against r²SCAN": {"on_each_member's_sign": {"agree": 12, "disagree": 0}, "on_each_pair's_order": {"agree": 54, "too_close_to_tell": 11}, "mean_difference": -0.205, "mean_absolute_difference_as_percent_of_the_mean_size": 6.1, "mean_absolute_difference_in_changes_between_members_as_percent_of_their_mean_size": 15.6}}}, {"quantity": "segregation energy of the lowest state, in eV (negative where it's bound)", "methods_and_checks": ["r²SCAN forms and saddles in the DFT code, from a learned potential's search, with the other methods as single points on those structures, scaled to their own lattices. They're at 0 K, with one defect in a small periodic cell. Each activation energy counts from the lowest state in its own cell, so a boundary that binds the mover can have a higher one than the crystal and still carry more. H, B, C, N and O were made to travel only as interstitials. This sort missed its lab check, of activation energies in metals. Differences between guests in one metal were off by 0.41 eV, or 148% of their measured size. Differences between metals' self-diffusion were off by 0.50 eV, or 54% of their measured size. Most guests' measurements are of the triple product, which includes segregation, and were compared with the route's top over the guest in the perfect crystal. The median of three of our higher-energy boundaries stood for a polycrystal. Each was taken in its easiest direction, though a real polycrystal needs the harder ones too."], "members": [{"member": "Σ13 (31-40)[0001] symmetric tilt boundary", "r²SCAN": -1.3, "PBEsol": -1.33, "RPBE": -1.25}, {"member": "(10-11)[1-210] symmetric tilt boundary"}, {"member": "(11-22)[1-100] symmetric tilt boundary"}, {"member": "(10-13)[1-210] symmetric tilt boundary"}, {"member": "(10-12)[1-210] symmetric tilt boundary"}, {"member": "(11-21)[1-100] symmetric tilt boundary"}, {"member": "(20-21)[1-210] symmetric tilt boundary"}, {"member": "Σ7 (0001) twist boundary"}, {"member": "Σ7 (21-30)[0001] symmetric tilt boundary", "note": "For Mg as an interstitial, or on a site beside an interstitial Ru atom, at the boundary: in this narrow cell it can travel through its periodic image, by a closed row of displaced atoms or by leaving a part of itself behind, which is no lone defect's route. Such forms, and the hops whose proposed paths do so, were set aside. ", "r²SCAN": -1.65, "PBEsol": -1.71, "RPBE": -1.58}, {"member": "(11-23)[1-100] symmetric tilt boundary", "note": "For Mg as an interstitial, or on a site beside an interstitial Ru atom, at the boundary: its highest hop along [1-100] moves 5 atoms at once, by 9.3 Å in all, in a cell only 9.2 Å wide, so its barrier may depend on that width.", "r²SCAN": -1.29, "PBEsol": -1.34, "RPBE": -1.23}, {"member": "(21-31) twin boundary", "note": "For Mg as an interstitial, or on a site beside an interstitial Ru atom, at the boundary: in this narrow cell it can travel through its periodic image, by a closed row of displaced atoms or by leaving a part of itself behind, which is no lone defect's route. Such forms, and the hops whose proposed paths do so, were set aside. "}, {"member": "(11-24)[1-100] symmetric tilt boundary", "note": "For Mg in place of Ru, with one Ru vacancy, at the boundary: its highest hop along [1-100] moves 3 atoms at once, by 6.4 Å in all, in a cell only 8.3 Å wide, so its barrier may depend on that width."}]}, {"quantity": "activation energy in the easiest direction less the perfect crystal's, in eV", "methods_and_checks": ["r²SCAN forms and saddles in the DFT code, from a learned potential's search, with the other methods as single points on those structures, scaled to their own lattices. They're at 0 K, with one defect in a small periodic cell. Each activation energy counts from the lowest state in its own cell, so a boundary that binds the mover can have a higher one than the crystal and still carry more. H, B, C, N and O were made to travel only as interstitials. This sort missed its lab check, of activation energies in metals. Differences between guests in one metal were off by 0.41 eV, or 148% of their measured size. Differences between metals' self-diffusion were off by 0.50 eV, or 54% of their measured size. Most guests' measurements are of the triple product, which includes segregation, and were compared with the route's top over the guest in the perfect crystal. The median of three of our higher-energy boundaries stood for a polycrystal. Each was taken in its easiest direction, though a real polycrystal needs the harder ones too."], "members": [{"member": "Σ13 (31-40)[0001] symmetric tilt boundary", "r²SCAN": -1.79, "PBEsol": -1.85, "RPBE": -1.58}, {"member": "(10-11)[1-210] symmetric tilt boundary", "r²SCAN": -1.33, "PBEsol": -1.39, "RPBE": -1.21}, {"member": "(11-22)[1-100] symmetric tilt boundary", "r²SCAN": -1.26, "PBEsol": -1.31, "RPBE": -1.15}, {"member": "(10-13)[1-210] symmetric tilt boundary", "r²SCAN": -1.73, "PBEsol": -1.79, "RPBE": -1.55}, {"member": "(10-12)[1-210] symmetric tilt boundary", "r²SCAN": -1.19, "PBEsol": -1.26, "RPBE": -1.02}, {"member": "(11-21)[1-100] symmetric tilt boundary", "r²SCAN": -1.66, "PBEsol": -1.73, "RPBE": -1.53}, {"member": "(20-21)[1-210] symmetric tilt boundary", "r²SCAN": -1.4, "PBEsol": -1.53, "RPBE": -1.26}, {"member": "Σ7 (0001) twist boundary", "r²SCAN": -1.45, "PBEsol": -1.42, "RPBE": -1.29}, {"member": "Σ7 (21-30)[0001] symmetric tilt boundary", "note": "For Mg as an interstitial, or on a site beside an interstitial Ru atom, at the boundary: in this narrow cell it can travel through its periodic image, by a closed row of displaced atoms or by leaving a part of itself behind, which is no lone defect's route. Such forms, and the hops whose proposed paths do so, were set aside. ", "r²SCAN": -1.24, "PBEsol": -1.37, "RPBE": -1.08}, {"member": "(11-23)[1-100] symmetric tilt boundary", "note": "For Mg as an interstitial, or on a site beside an interstitial Ru atom, at the boundary: its highest hop along [1-100] moves 5 atoms at once, by 9.3 Å in all, in a cell only 9.2 Å wide, so its barrier may depend on that width.", "r²SCAN": -1.89, "PBEsol": -2.09, "RPBE": -1.67}, {"member": "(21-31) twin boundary", "note": "For Mg as an interstitial, or on a site beside an interstitial Ru atom, at the boundary: in this narrow cell it can travel through its periodic image, by a closed row of displaced atoms or by leaving a part of itself behind, which is no lone defect's route. Such forms, and the hops whose proposed paths do so, were set aside. ", "r²SCAN": -1.79, "PBEsol": -1.94, "RPBE": -1.63}, {"member": "(11-24)[1-100] symmetric tilt boundary", "note": "For Mg in place of Ru, with one Ru vacancy, at the boundary: its highest hop along [1-100] moves 3 atoms at once, by 6.4 Å in all, in a cell only 8.3 Å wide, so its barrier may depend on that width.", "r²SCAN": -1.73, "PBEsol": -1.95, "RPBE": -1.63}], "agreement": {"margin": 0.05, "all methods": {"on_each_member's_sign": {"agree": 12, "disagree": 0}, "on_each_pair's_order": {"agree": 49, "disagree": 2, "too_close_to_tell": 15}}, "PBEsol against r²SCAN": {"on_each_member's_sign": {"agree": 12, "disagree": 0}, "on_each_pair's_order": {"agree": 55, "too_close_to_tell": 10}, "mean_difference": -0.0975, "mean_absolute_difference_as_percent_of_the_mean_size": 6.7, "mean_absolute_difference_in_changes_between_members_as_percent_of_their_mean_size": 27.0}, "RPBE against r²SCAN": {"on_each_member's_sign": {"agree": 12, "disagree": 0}, "on_each_pair's_order": {"agree": 53, "disagree": 0, "too_close_to_tell": 13}, "mean_difference": 0.155, "mean_absolute_difference_as_percent_of_the_mean_size": 10.1, "mean_absolute_difference_in_changes_between_members_as_percent_of_their_mean_size": 14.8}}}, {"quantity": "activation energy of that mover's dilute flux in the easiest direction less the perfect crystal's, in eV (with the segregation energy counted)", "methods_and_checks": ["r²SCAN forms and saddles in the DFT code, from a learned potential's search, with the other methods as single points on those structures, scaled to their own lattices. They're at 0 K, with one defect in a small periodic cell. Each activation energy counts from the lowest state in its own cell, so a boundary that binds the mover can have a higher one than the crystal and still carry more. H, B, C, N and O were made to travel only as interstitials. This sort missed its lab check, of activation energies in metals. Differences between guests in one metal were off by 0.41 eV, or 148% of their measured size. Differences between metals' self-diffusion were off by 0.50 eV, or 54% of their measured size. Most guests' measurements are of the triple product, which includes segregation, and were compared with the route's top over the guest in the perfect crystal. The median of three of our higher-energy boundaries stood for a polycrystal. Each was taken in its easiest direction, though a real polycrystal needs the harder ones too."], "members": [{"member": "Σ13 (31-40)[0001] symmetric tilt boundary", "r²SCAN": -3.09, "PBEsol": -3.19, "RPBE": -2.83}, {"member": "(10-11)[1-210] symmetric tilt boundary", "r²SCAN": -1.63, "PBEsol": -1.71, "RPBE": -1.51}, {"member": "(11-22)[1-100] symmetric tilt boundary", "r²SCAN": -1.73, "PBEsol": -1.81, "RPBE": -1.6}, {"member": "(10-13)[1-210] symmetric tilt boundary", "r²SCAN": -2.39, "PBEsol": -2.47, "RPBE": -2.19}, {"member": "(10-12)[1-210] symmetric tilt boundary", "r²SCAN": -1.78, "PBEsol": -1.88, "RPBE": -1.6}, {"member": "(11-21)[1-100] symmetric tilt boundary", "r²SCAN": -2.27, "PBEsol": -2.36, "RPBE": -2.08}, {"member": "(20-21)[1-210] symmetric tilt boundary", "r²SCAN": -2.38, "PBEsol": -2.53, "RPBE": -2.2}, {"member": "Σ7 (0001) twist boundary", "r²SCAN": -2.2, "PBEsol": -2.18, "RPBE": -1.99}, {"member": "Σ7 (21-30)[0001] symmetric tilt boundary", "note": "For Mg as an interstitial, or on a site beside an interstitial Ru atom, at the boundary: in this narrow cell it can travel through its periodic image, by a closed row of displaced atoms or by leaving a part of itself behind, which is no lone defect's route. Such forms, and the hops whose proposed paths do so, were set aside. ", "r²SCAN": -2.89, "PBEsol": -3.08, "RPBE": -2.66}, {"member": "(11-23)[1-100] symmetric tilt boundary", "note": "For Mg as an interstitial, or on a site beside an interstitial Ru atom, at the boundary: its highest hop along [1-100] moves 5 atoms at once, by 9.3 Å in all, in a cell only 9.2 Å wide, so its barrier may depend on that width.", "r²SCAN": -3.18, "PBEsol": -3.43, "RPBE": -2.9}, {"member": "(21-31) twin boundary", "note": "For Mg as an interstitial, or on a site beside an interstitial Ru atom, at the boundary: in this narrow cell it can travel through its periodic image, by a closed row of displaced atoms or by leaving a part of itself behind, which is no lone defect's route. Such forms, and the hops whose proposed paths do so, were set aside. ", "r²SCAN": -2.64, "PBEsol": -2.82, "RPBE": -2.45}, {"member": "(11-24)[1-100] symmetric tilt boundary", "note": "For Mg in place of Ru, with one Ru vacancy, at the boundary: its highest hop along [1-100] moves 3 atoms at once, by 6.4 Å in all, in a cell only 8.3 Å wide, so its barrier may depend on that width.", "r²SCAN": -2.76, "PBEsol": -3.05, "RPBE": -2.65}], "agreement": {"margin": 0.05, "all methods": {"on_each_member's_sign": {"agree": 12, "disagree": 0}, "on_each_pair's_order": {"agree": 63, "disagree": 0, "too_close_to_tell": 3}}, "PBEsol against r²SCAN": {"on_each_member's_sign": {"agree": 12, "disagree": 0}, "on_each_pair's_order": {"agree": 63, "disagree": 0, "too_close_to_tell": 3}, "mean_difference": -0.131, "mean_absolute_difference_as_percent_of_the_mean_size": 5.6, "mean_absolute_difference_in_changes_between_members_as_percent_of_their_mean_size": 15.6}, "RPBE against r²SCAN": {"on_each_member's_sign": {"agree": 12, "disagree": 0}, "on_each_pair's_order": {"agree": 63, "disagree": 0, "too_close_to_tell": 3}, "mean_difference": 0.19, "mean_absolute_difference_as_percent_of_the_mean_size": 7.9, "mean_absolute_difference_in_changes_between_members_as_percent_of_their_mean_size": 9.9}}}]}